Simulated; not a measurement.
{"subject": "Segregation of C to the Σ3 (111)[1-10] symmetric tilt boundary of Ir (fcc)", "series": ["Guests at the Σ3 (111)[1-10] symmetric tilt boundary of Ir (fcc), in which the guest changes", "C at the grain boundaries of Ir (fcc), in which the boundary changes", "C at the Σ3 (111)[1-10] symmetric tilt boundary of fcc metals, in which the host changes"], "method": "Plane-wave PAW r²SCAN in our DFT code, at a cutoff of 570 eV, with no spin–orbit coupling, zero-point energy or entropy. The periodic cell has 144 sites and one guest for every 0.77 nm² of the boundary, 9.4 Å from its images. Its size is fixed, and its second boundary, whose atoms are held, is 13.3 Å away. The learned potential PET-MAD proposed forms at the boundary from 33 starts. r²SCAN relaxed 6 of those forms, mostly the likeliest to be lowest. The perfect crystal, in a cell of 108 sites, was searched likewise. The starts had the guest both on sites and in holes, and an atom that it replaces goes to the perfect crystal. A guest beside a vacancy wasn't tried, and a large one may lie lower there. Relaxations ran to 0.015 eV/Å, looser than the program's default, on 6 k-points with a Gaussian smearing of 0.25 eV. Each energy is a single point on 30 k-points, at a smearing of 0.15 eV, with a search for lower electronic states, extrapolated to no smearing. In those the program solves a few k-points and interpolates to the rest, which isn't its default, and the search's trials take a coarser mesh. The other cells' meshes are about as dense. The other methods are such single points on r²SCAN's lowest structures, scaled to their own volume of Ir: PBEsol (390 eV, lengths × 0.9959) and RPBE (390 eV, lengths × 1.011). Neighbours are an element's atoms up to 1.25 times as far as its nearest. A segregation energy is a form's energy less that of the guest's lowest form in the perfect crystal, so a negative one means that the boundary binds it. Whether the guest would dissolve or precipitate isn't tested.", "known_errors": "In our tests on 14 cases in metals, twice the area moved the lowest segregation energy by 0.04 eV on average (6% of the mean size, and at most 0.20 eV), and the change in the work of separation by 0.05 eV on average (5% of the mean size, and at most 0.39 eV). Harder searches on other potentials found a form over 0.05 eV lower, in the bulk or at the boundary, in none of 40 random cases, and on the faces in 1 of 40.", "lab_check": "This sort missed its lab check, of segregation energies in metals. Differences between guests' enthalpies in one metal were off by 0.43 eV, or 139% of their measured size. The median of three of our higher-energy boundaries stood for a polycrystal. Ours is the lowest site's energy at 0 K, while a measurement is made hot, and averages over many sites.", "clean_boundary": {"method": "r²SCAN", "crystal": "fcc", "sigma": 3, "disorientation_deg": 60.0, "excess_volume_A": 0.0, "work_of_separation_J_m2": 4.87, "roomiest_hole_radius_A": 1.93, "roomiest_hole_radius_in_the_bulk_A": 1.92, "repeat_in_coincidence_cells": 1, "found_by": "A search of 3,887 trials on interatomic potentials, ranked by the learned PET-MAD, varied the grains' slide, the boundary's number of atoms and its repeat, at the crystal's composition. r²SCAN relaxed the lowest candidates, and this is the lowest of those that ended soundly, or the simplest that ties with it."}, "in_the_perfect_crystal": [{"form": "interstitial", "r²SCAN": {"nearest_site_of_the_clean_cell_A": 1.92, "guest_to_neighbours_A": {"Ir": [2.03, 2.03, 2.03, 2.03, 2.03, 2.03]}, "guest_Voronoi_volume_A3": 8.4, "largest_move_of_the_host_A": 0.11, "guest_Bader_charge_e": -0.67}}, {"form": "off its site, with one Ir site left empty 1.9 Å away", "r²SCAN": {"site_without_the_guest": {"neighbours": "12 Ir at a mean 2.72 Å", "Voronoi_volume_A3": 14.2}, "guest_off_that_site_A": 1.86, "guest_to_neighbours_A": {"Ir": [1.99, 1.99, 1.99, 1.99, 2.05]}, "guest_Voronoi_volume_A3": 11.3, "largest_move_of_the_host_A": 0.08, "guest_Bader_charge_e": -0.59, "above_the_lowest_eV": 0.56}}], "at_the_boundary": [{"form": "interstitial, 3.3 Å from the plane", "such_places_per_nm2": 31.24, "r²SCAN": {"nearest_site_of_the_clean_cell_A": 1.91, "guest_to_neighbours_A": {"Ir": [2.03, 2.03, 2.03, 2.03, 2.03, 2.03]}, "guest_Voronoi_volume_A3": 8.4, "largest_move_of_the_host_A": 0.12, "guest_Bader_charge_e": -0.67, "segregation_energy_eV": 0.02}}, {"form": "interstitial, 1.1 Å from the plane", "such_places_per_nm2": 31.24, "r²SCAN": {"nearest_site_of_the_clean_cell_A": 1.91, "guest_to_neighbours_A": {"Ir": [2.03, 2.03, 2.03, 2.04, 2.05, 2.05]}, "guest_Voronoi_volume_A3": 8.4, "largest_move_of_the_host_A": 0.12, "guest_Bader_charge_e": -0.69, "segregation_energy_eV": 0.08}}, {"form": "interstitial, 0.7 Å from the plane", "such_places_per_nm2": 31.24, "r²SCAN": {"nearest_site_of_the_clean_cell_A": 1.56, "guest_to_neighbours_A": {"Ir": [1.87, 1.91, 1.92, 1.92]}, "guest_Voronoi_volume_A3": 10.1, "largest_move_of_the_host_A": 0.31, "guest_Bader_charge_e": -0.49, "segregation_energy_eV": 0.31}}, {"form": "off its site, 3.3 Å from the plane, with one Ir site left empty 1.9 Å away", "such_places_per_nm2": 31.24, "r²SCAN": {"site_without_the_guest": {"neighbours": "12 Ir at a mean 2.72 Å", "Voronoi_volume_A3": 14.2}, "guest_off_that_site_A": 1.85, "guest_to_neighbours_A": {"Ir": [1.99, 1.99, 1.99, 1.99, 2.05]}, "guest_Voronoi_volume_A3": 11.3, "largest_move_of_the_host_A": 0.09, "guest_Bader_charge_e": -0.59, "segregation_energy_eV": 0.43}}, {"form": "interstitial, 1.6 Å from the plane", "such_places_per_nm2": 31.24, "r²SCAN": {"nearest_site_of_the_clean_cell_A": 1.62, "guest_to_neighbours_A": {"Ir": [1.9, 1.9, 1.9, 1.9]}, "guest_Voronoi_volume_A3": 10.2, "largest_move_of_the_host_A": 0.28, "guest_Bader_charge_e": -0.52, "segregation_energy_eV": 0.55}}, {"form": "interstitial, 2.8 Å from the plane", "such_places_per_nm2": 31.24, "r²SCAN": {"nearest_site_of_the_clean_cell_A": 1.64, "guest_to_neighbours_A": {"Ir": [1.89, 1.9, 1.9, 1.9]}, "guest_Voronoi_volume_A3": 10.2, "largest_move_of_the_host_A": 0.26, "guest_Bader_charge_e": -0.52, "segregation_energy_eV": 0.62}}], "lowest_form": {"segregation_energy_eV": {"r²SCAN": 0.02, "PBEsol": 0.01, "RPBE": 0.01}, "agreement": "In r²SCAN, PBEsol and RPBE the value is within 0.05 eV of zero.", "second_code": "On the same structures and the relaxations' k-points, VASP's r²SCAN differs from our DFT code's by -0.005 eV."}, "cohesion": {"method": "The cell is parted at the weakest cut that was found for the clean boundary (others may be as weak) by 13 Å of vacuum, with a dipole correction, and relaxed. The change in the work of separation is the guest's energy on the faces less that in its lowest form at the boundary (Rice and Wang's measure), so a positive one strengthens it and a negative one embrittles it. This is ideal brittle parting, with no plasticity, and it matters only as far as the guest gathers there. r²SCAN relaxed 3 of the potential's forms on the faces.", "lab_check": "This sort passed its lab check, of the sign of a guest's effect on cohesion in metals. Most of those measurements are loose, and the size of the change is unchecked.", "with_the_guest_in_its_lowest_form_on_or_just_under_either_face": {"form": "added, 1.1 Å beyond the outermost plane of a face", "r²SCAN": {"guest_to_neighbours_A": {"Ir": [1.93, 1.93, 1.93]}, "largest_move_of_the_host_A": 0.11, "guest_Bader_charge_e": -0.49, "change_in_work_function_eV": 0.05, "segregation_energy_eV": -2.36}, "change_in_work_of_separation_eV_per_guest": {"r²SCAN": -2.38, "PBEsol": -2.18, "RPBE": -2.15}, "at_this_coverage": {"r²SCAN": {"J_m2": -0.5, "percent_of_the_clean_work": -10.2}}, "agreement": "The methods agree on the sign. In r²SCAN, PBEsol and RPBE it lowers the work of separation of the boundary. They span 0.23 eV, or 10% of the largest."}, "with_the_guest_left_where_that_cut_finds_it": {"form": "added, 0.8 Å beneath the outermost plane of a face", "r²SCAN": {"guest_to_neighbours_A": {"Ir": [1.99, 1.99, 1.99, 2.11, 2.12, 2.12]}, "guest_Voronoi_volume_A3": 8.7, "largest_move_of_the_host_A": 0.22, "guest_Bader_charge_e": -0.64, "change_in_work_function_eV": 0.05, "segregation_energy_eV": -0.67}, "change_in_work_of_separation_eV_per_guest": {"r²SCAN": -0.69, "PBEsol": -0.67, "RPBE": -0.6}, "at_this_coverage": {"r²SCAN": {"J_m2": -0.14, "percent_of_the_clean_work": -3.0}}, "agreement": "The methods agree on the sign. In r²SCAN, PBEsol and RPBE it lowers the work of this parting, which isn't the easiest. They span 0.09 eV, or 13% of the largest."}}, "structure": {"about": "The lowest form at the boundary, relaxed in r²SCAN, in Å, from the guest outwards. The boundary is normal to z.", "cell": [[8.156, -4.709, 0.0], [8.156, 4.709, 0.0], [0.0, 0.0, 26.646]], "atoms": "C 0.00 0.00 0.00; Ir 1.43 0.83 1.17; Ir 0.00 -1.66 1.17; Ir -1.44 0.83 1.17; Ir 1.43 -0.83 -1.18; Ir -1.44 -0.83 -1.18; Ir 0.00 1.66 -1.18; Ir 2.75 -1.59 1.12; Ir -2.75 -1.59 1.12; Ir 0.00 3.17 1.12; Ir 0.00 -3.17 -1.13; Ir 2.75 1.59 -1.13; Ir -2.75 1.59 -1.13; Ir 0.00 0.00 3.38; Ir 0.00 0.00 -3.39; Ir 4.09 0.78 1.10; Ir -4.09 0.78 1.10; Ir 4.09 -0.78 -1.11; Ir -4.09 -0.78 -1.11; Ir -2.72 0.00 3.35; Ir -1.36 2.36 3.35; Ir 1.36 2.36 3.35; Ir 2.72 0.00 3.35; Ir -1.36 -2.36 3.35; Ir 1.36 -2.36 3.35; Ir 1.36 -2.36 -3.35; Ir 2.72 0.01 -3.35; Ir -1.36 -2.36 -3.35; Ir 1.36 2.36 -3.35; Ir -2.73 0.01 -3.35; Ir -1.37 2.36 -3.35; Ir 5.44 -1.56 1.10; Ir -5.44 -1.56 1.10; Ir 5.44 1.56 -1.11; Ir -5.44 1.56 -1.11; Ir -4.08 -2.35 3.34; Ir 0.00 4.71 3.34; Ir -4.08 2.35 3.34; Ir 4.08 -2.35 -3.35; Ir 0.00 -4.71 -3.35; Ir -4.08 -2.35 -3.35; Ir 0.00 -1.57 -5.57; Ir 1.36 0.79 -5.57; Ir -1.37 0.79 -5.57; Ir 0.00 -1.57 5.58; Ir 1.36 0.79 5.58; Ir -1.36 0.79 5.58; Ir -5.44 0.00 3.34; Ir 5.44 0.00 3.34; Ir 5.43 0.00 -3.35; Ir -5.44 0.00 -3.35; Ir 2.72 -1.57 -5.57; Ir 2.72 -1.57 5.57; Ir 0.00 3.14 5.57; Ir -2.72 -1.57 5.57; Ir -2.72 -1.57 -5.57; Ir 0.00 3.14 -5.57; Ir 6.78 0.78 1.10; Ir -6.79 0.78 1.10; Ir 6.78 -0.78 -1.11; Ir -6.79 -0.78 -1.11; Ir 1.36 -3.92 -5.57; Ir 4.08 0.79 -5.57; Ir -4.08 0.78 5.57; Ir 4.08 0.78 5.57; Ir -4.08 0.79 -5.57; Ir 1.36 -0.78 -7.78; Ir -1.36 -0.78 -7.78; Ir 0.00 1.57 -7.78; Ir 1.36 -0.79 7.78; Ir -1.36 -0.79 7.78; Ir 0.00 1.57 7.78; Ir 5.44 -1.57 -5.57; Ir 5.44 -1.57 5.57; Ir -5.44 -1.57 5.57; Ir -5.44 -1.57 -5.57; Ir 0.00 -3.14 -7.78; Ir 2.72 1.57 -7.78; Ir -2.72 1.57 -7.78; Ir 0.00 -3.14 7.78; Ir 2.72 1.57 7.78; Ir -2.72 1.57 7.78; Ir 4.08 -0.78 -7.78; Ir 2.72 -3.14 -7.78; Ir -2.72 -3.14 -7.78; Ir 1.36 3.92 -7.78; Ir -4.08 -0.78 -7.78; Ir 4.08 -0.78 7.78; Ir 6.79 0.79 -5.57; Ir -4.08 -0.78 7.78; Ir 6.80 0.79 5.57; Ir -6.80 0.79 5.57; Ir 5.44 1.57 7.78; Ir -5.44 1.57 7.78; Ir 0.00 0.00 10.00; Ir 0.00 0.00 -10.00; Ir 6.80 -0.79 -7.78; Ir 6.80 -0.78 7.78; Ir -6.80 -0.78 7.78; Ir 1.36 -2.35 10.00; Ir 2.72 0.00 10.00; Ir -1.36 -2.35 10.00; Ir -2.72 0.00 10.00; Ir -1.36 2.35 10.00; Ir 1.36 2.35 10.00; Ir 1.36 -2.35 -10.00; Ir 2.72 0.00 -10.00; Ir -1.36 -2.35 -10.00; Ir 1.36 2.36 -10.00; Ir -2.72 0.00 -10.00; Ir -1.36 2.36 -10.00; Ir 4.08 -2.35 10.00; Ir -4.08 -2.35 10.00; Ir 4.08 -2.35 -10.00; Ir -4.08 -2.35 -10.00; Ir 5.44 0.00 10.00; Ir -5.44 0.00 10.00; Ir 5.44 0.00 -10.00; Ir -5.44 0.00 -10.00; Ir 0.00 -1.57 12.22; Ir 1.36 0.79 12.22; Ir -1.36 0.79 12.22; Ir 1.36 -0.78 -12.23; Ir 0.00 1.57 -12.23; Ir -1.36 -0.78 -12.23; Ir 2.72 -1.57 12.22; Ir -2.72 -1.57 12.22; Ir 0.00 3.14 12.22; Ir 0.00 -3.14 -12.23; Ir 2.72 1.57 -12.23; Ir -2.72 1.57 -12.22; Ir 1.36 -3.92 12.22; Ir 4.08 0.79 12.22; Ir 8.16 0.00 10.00; Ir -4.08 0.79 12.22; Ir 8.15 0.00 -10.00; Ir 2.72 -3.14 -12.23; Ir 4.08 -0.78 -12.23; Ir -2.72 -3.14 -12.23; Ir -4.08 -0.78 -12.23; Ir 5.44 -1.57 12.22; Ir -5.44 -1.57 12.22; Ir 6.80 0.79 12.22; Ir 6.79 -0.78 -12.23; Ir -6.80 -0.78 -12.23"}, "run_times": ["relaxations with the learned potential PET-MAD, which propose the guest's sites, 3 runs (108 to 144 atoms): 80 to 214 s each on 16 vCPUs (AMD EPYC).", "r²SCAN relaxation in our DFT code, 4 runs (108 to 109 atoms): 135 to 255 s each on 8 vCPUs (AMD EPYC).", "r²SCAN single point, with a search for lower electronic states, in our DFT code, 8 runs (108 to 145 atoms): 302 to 2,563 s each on 16 vCPUs (AMD EPYC, Intel Xeon).", "r²SCAN single point, with a search for lower electronic states, in our DFT code, 5 runs (108 to 145 atoms): 42 to 122 s each on one H200.", "PBEsol stresses of the perfect crystal, for its lattice, in our DFT code (1 atoms): 5 s on 16 vCPUs (AMD EPYC).", "PBEsol single point, with a search for lower electronic states, in our DFT code (109 atoms): 22 s on one H100.", "PBEsol single point, with a search for lower electronic states, in our DFT code, 6 runs (108 to 145 atoms): 19 to 43 s each on one H200.", "RPBE stresses of the perfect crystal, for its lattice, in our DFT code (1 atoms): 5 s on 16 vCPUs (AMD EPYC).", "RPBE single point, with a search for lower electronic states, in our DFT code, 7 runs (108 to 145 atoms): 21 to 50 s each on one H200.", "r²SCAN relaxation in our DFT code, 8 runs (144 to 145 atoms): 202 to 422 s each on 16 vCPUs (AMD EPYC).", "r²SCAN relaxation in our DFT code, 5 runs (144 to 145 atoms): 17 to 23 s each on one H200."]}